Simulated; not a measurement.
{"formula": "Cs2TiNb6O18", "space_group": "P-3m1", "property": "band gap", "method": {"name": "HSE06, without phonons or spin–orbit coupling, but for the values that name the coupling", "program": "dft"}, "notes": ["HSE06's band edges were sought on its k-mesh, at points where the ground state's bands lie at or near their edges, and where its own levels pointed to a narrower gap. So a place that symmetry doesn't fix is usually taken from those bands, and is only rough.", "Coordinates of k are in the reciprocal axes of the conventional cell."], "values": {"band_gap_eV": 4.08, "gap_type": "indirect", "valence_top_at": "K", "conduction_bottom_at": "M", "least_direct_gap_eV": 4.16, "least_direct_gap_at": "near k = (0.26, 0.26, 0)", "band_gap_with_spin_orbit_eV": 4.07}, "structure": {"cell": {"a": 7.583, "c": 8.168}, "sites": [["Cs", "2d", "1/3", "2/3", 0.1358], ["Ti", "1a", 0, 0, 0], ["Nb", "6i", 0.1684, 0.8316, 0.6496], ["O", "6i", 0.1211, 0.8789, 0.8623], ["O", "6i", 0.1429, 0.8571, 0.3984], ["O", "6i", 0.4485, 0.5515, 0.6631]], "relaxed_in": "r²SCAN", "starting_structure": "a guess, made by putting other elements into another crystal's structure, and relaxing or resizing it with learned potentials"}, "ground_state": {"method": "r²SCAN", "program": "dft", "energy_above_hull_meV_per_atom": 0, "band_gap_eV": 3.03, "magnetic_order": "none"}, "notes_on_the_results": {"notes": ["At their nearest, the two edges' k-points lie 0.28 Å⁻¹ apart.", "The gap with spin–orbit coupling is HSE06's, less the 0.01 eV that the coupling takes from the gap in r²SCAN on this structure."], "on_the_method": {"known_error": "In our tests on 35 oxides of early transition metals to which it gave over 4 eV, HSE06's gap was always wider than the measured one, mostly an edge of absorption, by 1.0 eV on average."}}, "run_times": {"this_property": ["HSE06 single point with band energies (27 atoms, 18 k-points, bands at 4 k-points): 40 s on 16 vCPUs (Intel Xeon).", "r²SCAN+SOC single point with band energies (27 atoms, 3×3×3 k-mesh, with a search for the band edges over many further k-points): 17 s on 16 vCPUs (Intel Xeon).", "Together these used 15 vCPU-minutes.", "Of these, the runs added for a study of the band edges with spin–orbit coupling (methods run: r²SCAN+SOC) used 4.5 vCPU-minutes.", "A calculation may also rest on runs that weren't added for it."]}}